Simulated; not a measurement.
{"material": "Pnma CaSnO₃(010) on Fm-3m HoN(100)", "family": "junctions of semiconductors and insulators", "design": {"substrate": "HoN", "film": "CaSnO3", "fit": 1}, "method": "One abrupt interface between two stoichiometric slabs in vacuum, at 0 K, with the film strained to the substrate. Indices are on the axes of each space group's standard setting. Each crystal was relaxed beforehand in r²SCAN+rVV10 in VASP. The learned potential PET-MAD ranked its faces and endings, and with D3 chose the arrangement, and but for magnetic metals and some other magnets set the film's thinning and inner displacements and each slab's far face, which DFT holds as they are. r²SCAN+rVV10 in our DFT code (PAW, 480 eV, dipole correction) relaxed up to 6 Å on each side of the interface, and the same atoms of each slab alone, for up to three pairs of endings. The values are those of the pair with the highest work of separation less the cost of its two cuts, which is the potential's less what the bare slabs gain in DFT. Band edges are those of the unstrained bulk crystals in HSE06, plus any spin–orbit shift from r²SCAN in VASP, lined up by the atoms' potentials in each slab's middle, and followed to the interface along any field there.", "check_against_measurements": {"summary": "The valence offsets were compared with published measurements on 103 pairs, whatever face was measured, and the conduction offsets on 40, many of them derived from measured gaps. They were 0.91 and 0.93 eV off (root mean square). Half of the valence offsets were within 0.38 eV, but 19 missed by over 1 eV, and the worst by 3.9 eV. Sorted afterwards, those with a face that is said to be made neutral by a partly filled plane, or with a warning of a field, did no better than predicting no change, and those with a gap of over 6 eV were about 1.2 eV off. The work and the dipole are unchecked. About a fifth of the library was added after this comparison: most of its magnets, ordered alloys and semimetals, every crystal of over 24 atoms, and those with Pr, Nd or a noble gas.", "properties": {"valence offset": {"bar": "missed, with a mean error in a change of 0.92 eV, against a bar of 0.35 and 1.76 for predicting no change", "least_change_taken_as_resolved": "0.95 eV"}, "conduction offset": {"bar": "missed, with a mean error in a change of 0.70 eV, against a bar of 0.35 and 1.42 for predicting no change", "least_change_taken_as_resolved": "0.95 eV"}}}, "known_limit": "Where our DFT code holds a lanthanide's 4f shell in the core, it uses pslibrary's PAW files with an added f projector. That projector was set by agreement with VASP, so a repeat in VASP isn't wholly independent.", "warnings": ["The 4f electrons of Ho are held in the core, as for a trivalent atom, by pslibrary's PAW files with an added f projector that was set by agreement with VASP.", "Nothing tests how far the two crystals would react in time, or whether this interface could be grown. Other faces, endings or oxygen contents can give very different values."], "caution": "Some of these results are doubtful; see the notes after them.", "substrate": {"formula": "HoN", "space_group": "Fm-3m", "lattice_lengths_A": [4.844, 4.844, 4.844], "face": "(100)", "cells_in_the_ending": 1, "outer_planes_before_relaxing": "HoN, HoN at 2.4 Å", "on_the_relaxed_bare_face": "each element's outermost atom lies at a depth of 0.0 Å for Ho and 0.0 Å for N", "hse06_gap_eV": 0.83, "r2scan_rvv10_gap_without_spin_orbit_coupling_eV": 0.37, "spin_orbit_coupling_included": true, "bare_ionisation_energy_eV": 3.91, "bare_electron_affinity_eV": 3.08}, "film": {"formula": "CaSnO3", "space_group": "Pnma", "lattice_lengths_A": [5.683, 7.885, 5.51], "face": "(010)", "cells_in_the_ending": 1, "outer_planes_before_relaxing": "O₂, Sn₂ at 0.4 Å, O₂ at 0.9 Å, Ca₂O₂ at 2.4 Å", "on_the_relaxed_bare_face": "each element's outermost atom lies at a depth of 0.0 Å for O, 0.5 Å for Sn and 2.4 Å for Ca", "note": "The lattice lengths are the unstrained crystal's, and the bare levels the strained film's.", "hse06_gap_eV": 4.21, "r2scan_rvv10_gap_without_spin_orbit_coupling_eV": 3.25, "spin_orbit_coupling_included": true, "bare_ionisation_energy_eV": 7.44, "bare_electron_affinity_eV": 3.23}, "fit": "2 cells of CaSnO₃(010) on 5 of HoN(100), with [10-1] along [01-3], in 58.7 Å² and 200 atoms; the film is strained by −1.7% and −4.7% in the plane and +2.8% along its normal", "values": {"valence_offset_eV": -2.16, "conduction_offset_eV": 1.22, "work_of_separation_J_per_m2": 1.41, "shortest_distance_across_A": 2.29, "interface_dipole_eV": 1.37, "alignment": "straddling (type I), with the lower conduction edge in HoN and the higher valence edge in HoN"}, "standard_errors": {}, "definitions": {"valence_offset_eV": "The film's valence edge less the substrate's.", "conduction_offset_eV": "The film's conduction edge less the substrate's.", "work_of_separation_J_per_m2": "The energy to part the interface into two relaxed slabs, with the film still strained.", "shortest_distance_across_A": "The shortest distance between an atom of the substrate and one of the film.", "interface_dipole_eV": "How far joining raises the film's levels against the substrate's, from where a common vacuum level puts them."}, "search": ["the learned potential PET-MAD, with D3's dispersion, relaxed 32 placings of 2 pairs of endings, and has a work of separation of 1.46 J/m² for this one", "HoN ends, before relaxing and in one cell of its face, in HoN, HoN at 2.4 Å", "CaSnO₃ ends, before relaxing and in one cell of its face, in O₂, Sn₂ at 0.4 Å, O₂ at 0.9 Å, Ca₂O₂ at 2.4 Å", "the potential has no spin, and was given Y in place of Ho"], "other_endings": ["in the same DFT with CaSnO₃ ending in Ca₂O₂, O₂ at 1.5 Å, Sn₂ at 2.0 Å, O₂ at 2.4 Å, which ranks 0.33 J/m² behind: valence offset −2.68 eV, conduction offset +0.69 eV, dipole −0.90 eV and work of separation 1.08 J/m², with a bare ionisation energy of 5.70 eV for CaSnO₃ and O–Ho nearest across (its joined cell's furthest atom, of Ca, moved 0.72 Å)"], "bonding": "shortest distance across 2.29 Å (O–Ho, the film's atom first); contacts within 1.17 times their covalent radii and 0.7 Å of both atoms' shortest: O–Ho 10.2 per nm² at 2.29–2.47 Å, Sn–N 3.4 per nm² at 2.36–2.41 Å, Sn–Ho 5.1 per nm² at 2.90–3.04 Å", "structure": {"cell_A": [[3.425, 6.851, 0.0], [-6.851, 3.425, 0.0], [0.0, 0.0, 56.0]], "symbols": "Ho N Ho N Ho N Ho N Ho N Ho N Ho N Ho N Ho N Ho N Ho N Ho N Ho N Ho N Ho N Ho N Ho N Ho N Ho N Ho N Ho N Ho N Ho N Ho N Ho N Ho N Ho N Ho N Ho N Ho N Ho N Ho N Ho N Ho N Ho N Ho N Ho N Ho N Ho N Ho N Ho N Ho N Ho N Ho N Ho N Ho N Ho N Ho N Ho N Ho N Ca Ca O O O O Sn Sn O O Ca Ca O O O O Sn Sn O O Ca Ca O O O O Sn Sn O O Ca Ca O O O O Sn Sn O O Ca Ca O O O O Sn Sn O O Ca Ca O O O O Sn Sn O O Ca Ca O O O O Sn Sn O O Ca Ca O O O O Sn Sn O O Ca Ca O O O O Sn Sn O O Ca Ca O O O O Sn Sn O O", "substrate_atoms": 100, "positions_from_the_learned_potential_A": [[-1.71, 5.14, 6.65], [-3.43, 6.85, 6.69], [-3.42, 3.43, 9.05], [-1.72, 5.14, 9.03], [-1.71, 5.14, 11.51], [-3.43, 3.43, 11.51], [-3.43, 3.43, 13.94], [-1.71, 5.14, 13.94], [-1.71, 5.14, 16.36], [-3.43, 6.85, 16.36], [-3.43, 3.43, 18.78], [-1.71, 5.14, 18.78], [-1.71, 5.14, 21.2], [-3.43, 3.43, 21.2], [-3.43, 3.43, 23.63], [-1.71, 5.14, 23.63], [-1.71, 5.17, 26.09], [-3.39, 3.45, 26.09], [-3.4, 3.5, 28.48], [-1.85, 5.23, 28.82], [-1.71, 8.56, 6.65], [3.42, 6.85, 6.69], [-3.42, 6.85, 9.05], [-1.72, 8.56, 9.03], [-1.71, 8.56, 11.51], [-3.43, 6.85, 11.51], [-3.43, 6.85, 13.94], [-1.71, 8.56, 13.94], [-1.71, 8.56, 16.36], [-3.43, 10.28, 16.36], [-3.43, 6.85, 18.78], [-1.71, 8.56, 18.78], [-1.71, 8.56, 21.2], [-3.43, 6.85, 21.2], [-3.43, 6.85, 23.63], [-1.71, 8.56, 23.63], [-1.7, 8.55, 26.13], [-3.4, 6.88, 26.11], [-3.57, 6.93, 28.69], [-1.58, 8.68, 28.58], [-5.14, 5.14, 6.65], [-0.0, 3.42, 6.69], [-6.85, 3.43, 9.05], [-5.14, 5.14, 9.03], [-5.14, 5.14, 11.51], [0.0, 0.0, 11.51], [0.0, 0.0, 13.94], [-5.14, 5.14, 13.94], [-5.14, 5.14, 16.36], [-0.0, 3.43, 16.36], [0.0, 0.0, 18.78], [-5.14, 5.14, 18.78], [-5.14, 5.14, 21.2], [0.0, 0.0, 21.2], [0.0, 0.0, 23.63], [-5.14, 5.14, 23.63], [-5.12, 5.16, 26.04], [-3.41, 10.23, 26.06], [-6.74, 3.47, 28.47], [-5.17, 5.11, 28.23], [1.71, 5.14, 6.65], [-0.0, 6.85, 6.69], [0.0, 3.43, 9.05], [1.71, 5.14, 9.03], [1.71, 5.14, 11.51], [-0.0, 3.43, 11.51], [-0.0, 3.43, 13.94], [1.71, 5.14, 13.94], [1.71, 5.14, 16.36], [-0.0, 6.85, 16.36], [-0.0, 3.43, 18.78], [1.71, 5.14, 18.78], [1.71, 5.14, 21.2], [-0.0, 3.43, 21.2], [-0.0, 3.43, 23.63], [1.71, 5.14, 23.63], [1.7, 5.13, 26.13], [-0.05, 3.45, 26.08], [-0.04, 3.27, 28.53], [1.6, 5.07, 28.51], [-1.71, 1.71, 6.65], [-3.43, 3.42, 6.69], [0.0, 6.85, 9.05], [-1.72, 1.71, 9.03], [-1.71, 1.71, 11.51], [-0.0, 6.85, 11.51], [-0.0, 6.85, 13.94], [-1.71, 1.71, 13.94], [-1.71, 1.71, 16.36], [-3.43, 3.43, 16.36], [-0.0, 6.85, 18.78], [-1.71, 1.71, 18.78], [-1.71, 1.71, 21.2], [-0.0, 6.85, 21.2], [-0.0, 6.85, 23.63], [-1.71, 1.71, 23.63], [-1.72, 1.69, 26.08], [-0.04, 6.83, 26.1], [0.05, 6.83, 28.65], [-1.66, 1.6, 28.34], [-1.57, 3.02, 49.21], [0.06, 6.68, 49.21], [0.67, 3.49, 49.35], [-2.99, 5.93, 49.35], [-0.77, 5.25, 47.68], [2.04, 5.37, 47.68], [-2.71, 5.6, 47.33], [0.7, 3.93, 47.33], [-4.65, 6.03, 46.94], [-0.59, 2.42, 46.94], [-3.81, 8.06, 45.3], [-5.56, 4.73, 45.31], [0.7, 4.45, 45.3], [-2.4, 5.19, 45.3], [-0.53, 2.39, 43.72], [-4.62, 6.09, 43.72], [0.71, 3.91, 43.28], [-2.72, 5.62, 43.28], [1.95, 5.42, 42.85], [-0.82, 5.15, 42.85], [-1.63, 3.2, 41.26], [0.12, 6.5, 41.26], [0.71, 3.35, 41.26], [-3.04, 6.07, 41.26], [-0.82, 5.15, 39.67], [1.95, 5.42, 39.67], [-2.72, 5.62, 39.23], [0.71, 3.91, 39.23], [-4.62, 6.08, 38.8], [-0.53, 2.39, 38.8], [-3.8, 8.04, 37.21], [-5.56, 4.74, 37.21], [0.7, 4.46, 37.21], [-2.39, 5.17, 37.21], [-0.53, 2.4, 35.66], [-4.57, 6.13, 35.7], [0.73, 3.9, 35.23], [-2.73, 5.55, 35.2], [1.96, 5.44, 34.76], [-0.81, 5.12, 34.75], [-1.62, 3.35, 33.17], [0.06, 6.64, 33.25], [0.87, 3.25, 33.26], [-3.01, 5.74, 33.11], [-0.73, 5.06, 31.79], [1.93, 5.64, 31.86], [-2.52, 5.45, 31.03], [0.95, 3.98, 31.38], [-4.56, 6.06, 30.77], [-0.51, 2.64, 30.77], [-3.28, 8.15, 49.21], [-5.07, 4.97, 49.21], [-1.04, 8.63, 49.35], [-1.28, 0.79, 49.35], [-5.91, 3.54, 47.68], [-3.1, 3.66, 47.68], [2.43, 7.32, 47.33], [-1.01, 9.06, 47.33], [0.49, 7.74, 46.94], [-2.3, 7.56, 46.94], [-2.1, 2.92, 45.3], [-0.42, 6.44, 45.31], [-4.44, 2.73, 45.3], [2.74, 6.9, 45.3], [-2.24, 7.53, 43.72], [0.52, 7.8, 43.72], [-1.0, 9.05, 43.28], [2.42, 7.33, 43.28], [-3.19, 3.71, 42.85], [-5.95, 3.44, 42.85], [-3.34, 8.34, 41.26], [-5.01, 4.79, 41.26], [-1.0, 8.49, 41.26], [-1.33, 0.93, 41.26], [-5.95, 3.44, 39.67], [-3.19, 3.71, 39.67], [2.42, 7.33, 39.23], [-1.0, 9.05, 39.23], [0.52, 7.8, 38.8], [-2.25, 7.53, 38.8], [-2.09, 2.9, 37.21], [-0.42, 6.45, 37.21], [-4.43, 2.75, 37.21], [2.74, 6.88, 37.21], [-2.3, 7.53, 35.45], [0.46, 7.75, 35.51], [-1.06, 9.08, 35.18], [2.42, 7.35, 35.2], [-3.13, 3.63, 34.81], [-5.94, 3.54, 34.73], [-3.38, 8.05, 33.23], [-5.02, 4.6, 32.89], [-1.15, 8.72, 33.02], [-1.35, 1.12, 33.2], [-6.13, 3.52, 30.9], [-3.29, 3.56, 31.07], [-1.14, 0.74, 31.25], [-1.23, 8.91, 30.91], [0.32, 7.56, 30.82], [-2.56, 7.46, 30.9]], "relaxed_positions_A": [[-1.71, 5.14, 6.65], [-3.43, 6.85, 6.69], [-3.42, 3.43, 9.05], [-1.72, 5.14, 9.03], [-1.71, 5.14, 11.51], [-3.43, 3.43, 11.51], [-3.43, 3.43, 13.94], [-1.71, 5.14, 13.94], [-1.71, 5.14, 16.36], [-3.43, 6.85, 16.36], [-3.43, 3.43, 18.78], [-1.71, 5.14, 18.78], [-1.71, 5.14, 21.2], [-3.43, 3.43, 21.2], [-3.43, 3.43, 23.63], [-1.71, 5.14, 23.63], [-1.71, 5.17, 26.06], [-3.37, 3.44, 26.04], [-3.41, 3.55, 28.4], [-1.87, 5.28, 28.62], [-1.71, 8.56, 6.65], [3.42, 6.85, 6.69], [-3.42, 6.85, 9.05], [-1.72, 8.56, 9.03], [-1.71, 8.56, 11.51], [-3.43, 6.85, 11.51], [-3.43, 6.85, 13.94], [-1.71, 8.56, 13.94], [-1.71, 8.56, 16.36], [-3.43, 10.28, 16.36], [-3.43, 6.85, 18.78], [-1.71, 8.56, 18.78], [-1.71, 8.56, 21.2], [-3.43, 6.85, 21.2], [-3.43, 6.85, 23.63], [-1.71, 8.56, 23.63], [-1.7, 8.56, 26.07], [-3.43, 6.9, 26.07], [-3.57, 6.93, 28.56], [-1.55, 8.71, 28.43], [-5.14, 5.14, 6.65], [-0.0, 3.42, 6.69], [-6.85, 3.43, 9.05], [-5.14, 5.14, 9.03], [-5.14, 5.14, 11.51], [0.0, 0.0, 11.51], [0.0, 0.0, 13.94], [-5.14, 5.14, 13.94], [-5.14, 5.14, 16.36], [0.0, 3.43, 16.36], [0.0, 0.0, 18.78], [-5.14, 5.14, 18.78], [-5.14, 5.14, 21.2], [0.0, 0.0, 21.2], [0.0, 0.0, 23.63], [-5.14, 5.14, 23.63], [-5.11, 5.17, 25.97], [-3.43, 10.21, 26.01], [-6.67, 3.47, 28.38], [-5.16, 5.1, 28.15], [1.71, 5.14, 6.65], [-0.0, 6.85, 6.69], [0.0, 3.43, 9.05], [1.71, 5.14, 9.03], [1.71, 5.14, 11.51], [0.0, 3.43, 11.51], [0.0, 3.43, 13.94], [1.71, 5.14, 13.94], [1.71, 5.14, 16.36], [0.0, 6.85, 16.36], [0.0, 3.43, 18.78], [1.71, 5.14, 18.78], [1.71, 5.14, 21.2], [0.0, 3.43, 21.2], [0.0, 3.43, 23.63], [1.71, 5.14, 23.63], [1.69, 5.14, 26.05], [-0.04, 3.44, 26.04], [-0.04, 3.25, 28.42], [1.49, 4.99, 28.68], [-1.71, 1.71, 6.65], [-3.43, 3.42, 6.69], [0.0, 6.85, 9.05], [-1.72, 1.71, 9.03], [-1.71, 1.71, 11.51], [0.0, 6.85, 11.51], [0.0, 6.85, 13.94], [-1.71, 1.71, 13.94], [-1.71, 1.71, 16.36], [-3.43, 3.43, 16.36], [0.0, 6.85, 18.78], [-1.71, 1.71, 18.78], [-1.71, 1.71, 21.2], [0.0, 6.85, 21.2], [0.0, 6.85, 23.63], [-1.71, 1.71, 23.63], [-1.72, 1.68, 26.05], [-0.01, 6.83, 26.08], [0.02, 6.84, 28.6], [-1.59, 1.5, 28.36], [-1.47, 3.2, 49.0], [0.16, 6.86, 49.0], [0.77, 3.67, 49.13], [-2.9, 6.11, 49.13], [-0.67, 5.43, 47.47], [2.14, 5.55, 47.47], [-2.61, 5.78, 47.11], [0.8, 4.11, 47.11], [-4.55, 6.21, 46.73], [-0.5, 2.6, 46.73], [-3.71, 8.24, 45.09], [-5.46, 4.91, 45.09], [0.8, 4.63, 45.09], [-2.31, 5.37, 45.09], [-0.44, 2.57, 43.51], [-4.52, 6.26, 43.5], [0.8, 4.09, 43.07], [-2.62, 5.8, 43.07], [2.05, 5.6, 42.63], [-0.72, 5.33, 42.63], [-1.53, 3.38, 41.04], [0.22, 6.68, 41.04], [0.81, 3.53, 41.04], [-2.95, 6.25, 41.04], [-0.72, 5.33, 39.45], [2.04, 5.6, 39.45], [-2.62, 5.8, 39.02], [0.8, 4.09, 39.02], [-4.52, 6.26, 38.58], [-0.44, 2.57, 38.58], [-3.71, 8.22, 36.99], [-5.47, 4.92, 36.99], [0.8, 4.64, 36.99], [-2.3, 5.35, 36.99], [-0.4, 2.58, 35.46], [-4.47, 6.33, 35.5], [0.84, 4.09, 35.0], [-2.65, 5.69, 34.99], [2.09, 5.63, 34.6], [-0.71, 5.32, 34.55], [-1.45, 3.55, 32.96], [0.2, 6.8, 33.04], [1.02, 3.57, 33.0], [-2.98, 5.81, 32.93], [-0.66, 5.27, 31.54], [2.02, 5.87, 31.69], [-2.49, 5.55, 30.87], [1.08, 4.28, 31.0], [-4.51, 6.14, 30.61], [-0.43, 2.85, 30.64], [-3.19, 8.33, 49.0], [-4.98, 5.15, 49.0], [-0.94, 8.81, 49.13], [-1.19, 0.97, 49.13], [-5.81, 3.72, 47.47], [-3.0, 3.84, 47.47], [2.52, 7.5, 47.11], [-0.91, 9.24, 47.11], [0.58, 7.92, 46.73], [-2.21, 7.74, 46.73], [-2.0, 3.1, 45.09], [-0.32, 6.62, 45.09], [-4.34, 2.91, 45.09], [2.83, 7.08, 45.09], [-2.15, 7.71, 43.51], [0.61, 7.98, 43.5], [-0.91, 9.23, 43.07], [2.52, 7.51, 43.07], [-3.09, 3.89, 42.63], [-5.86, 3.62, 42.63], [-3.25, 8.52, 41.04], [-4.92, 4.97, 41.04], [-0.91, 8.67, 41.04], [-1.23, 1.11, 41.04], [-5.86, 3.62, 39.45], [-3.09, 3.89, 39.45], [2.52, 7.51, 39.02], [-0.91, 9.23, 39.02], [0.61, 7.98, 38.58], [-2.15, 7.71, 38.58], [-2.0, 3.08, 36.99], [-0.33, 6.63, 36.99], [-4.34, 2.93, 36.99], [2.84, 7.06, 36.99], [-2.19, 7.69, 35.26], [0.56, 7.91, 35.29], [-0.96, 9.25, 34.95], [2.53, 7.55, 34.97], [-2.95, 3.73, 34.68], [-5.8, 3.79, 34.57], [-3.39, 8.12, 33.04], [-5.11, 4.85, 32.6], [-1.15, 8.82, 32.86], [-1.19, 1.32, 32.96], [-6.09, 3.65, 30.71], [-3.24, 3.65, 30.86], [-1.12, 0.96, 30.97], [-1.23, 9.02, 30.8], [0.31, 7.7, 30.7], [-2.56, 7.57, 30.72]], "largest_force_eV_per_A": 0.059}, "notes_on_the_results": {"warnings": ["The slab of CaSnO₃ carries a field, by which its levels are put 0.13 eV higher at the interface than in its middle. The values are less sure for that.", "In the slab of CaSnO₃, the elements' potentials have shifted from the bulk's by amounts that differ by 0.28 eV, and their mean places its edges."]}, "run_times": ["structure search with the learned potential PET-MAD and D3 (200 atoms): 406 s on 16 vCPUs (AMD EPYC).", "r²SCAN+rVV10 potentials and edges of a bulk crystal in our DFT code, 2 runs (2 to 20 atoms): 5 to 6 s each on 16 vCPUs (AMD EPYC).", "HSE06 band edges of a bulk crystal in our DFT code (2 atoms): 7 s on 16 vCPUs (AMD EPYC).", "HSE06 band edges of a bulk crystal in our DFT code (20 atoms): 8 s on 60 vCPUs (AMD EPYC).", "r²SCAN+rVV10 relaxation of a slab in our DFT code, 5 runs (100 to 200 atoms): 88 to 1,259 s each on 16 vCPUs (AMD EPYC, Intel Xeon).", "r²SCAN+rVV10 single point of a slab in our DFT code, 5 runs (100 to 200 atoms): 71 to 634 s each on 16 vCPUs (AMD EPYC, Intel Xeon)."]}